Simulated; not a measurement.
{"formula": "Ba5MnN5", "space_group": "C2/m", "property": "altermagnetism and spin splitting", "method": {"name": "r²SCAN", "program": "dft", "known_error": "Its classing of a given order agreed with a second analysis for all 137 antiferromagnets in our tests, so it is as sure as the calculated order and structure."}, "notes": ["The remaining notes are on the crystal's structure and ground state.", "r²SCAN can choose the wrong magnetic order, or give one to a crystal that really has none."], "caution": "The crystal's structure or ground state is in some doubt; see the notes after the results.", "structure": {"cell": {"a": 10.51, "b": 11.713, "c": 9.437, "beta": 111.1}, "sites": [["Ba", "4i", 0.0757, 0, 0.2026], ["Ba", "4i", 0.3345, 0, 0.0086], ["Ba", "4i", 0.3875, 0, 0.6145], ["Ba", "8j", 0.1724, 0.2645, 0.7584], ["Mn", "4g", 0, 0.2428, 0], ["N", "4i", 0.3508, 0, 0.3113], ["N", "8j", 0.0602, 0.3264, 0.1606], ["N", "8j", 0.1293, 0.153, 0.9935]], "relaxed_in": "r²SCAN", "starting_structure": "a guess, made by putting other elements into another crystal's structure, and relaxing or resizing it with learned potentials"}, "values": {"is_altermagnet": false, "largest_spin_moment_within_a_sphere_μB": 0.74}, "ground_state": {"method": "r²SCAN", "program": "dft", "energy_above_hull_meV_per_atom": 0, "magnetic_order": "antiferromagnetic"}, "notes_on_the_results": {"notes": ["In the calculated order, spins are opposed in half of the Mn–Mn pairs at 5.26 Å and in none at 5.69 Å. The real crystal's pattern can be another.", "It isn't an altermagnet, since a translation takes one spin's atoms to the other's, which makes the two spins' bands the same at every k-point. None of the orders that were searched is one.", "The remaining notes are on the crystal's structure and ground state.", "Calculated moments can open a gap as narrow as this crystal's in one that is really a metal, as r²SCAN's do in TaSe₂, though a real gap may also be wider."]}}